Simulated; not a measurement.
{"formula": "CaEu2MoO6", "space_group": "P2_1/c", "property": "orbital make-up of the electronic states", "method": {"name": "r²SCAN, with Löwdin's projections of the states", "program": "our DFT code", "known_error": "In our tests on 61 crystals, our DFT code and VASP agreed within 0.05 eV on a centre and 1 point on a share nine times in ten, but another choice of orbitals often changes a share by 10 to 60% of itself, and typically moves a centre by 0.1 eV, or by 0.3 for an early metal's d and 0.7 for a metal's p."}, "notes": ["Our DFT code projects the states on free atoms' orbitals, made orthogonal by Löwdin's method, and our own script averages over energy, so counts and shares are approximate.", "A shell's centre is the mean energy of the middle 80% of its filled states, over all its element's atoms, and its marks are the means around their 10% and 90% points. Its count includes its share of the bonds, so a formally empty shell has one too.", "What a shell has below the lowest energy that is counted, as in the 2s bands of N, O and F, is left out, so its count can be short.", "Energies are from the Fermi level, and states are counted down to −12 eV. A shell may have gaps between its marks, so its centre is a mean and needn't be a level. Weight in a distant band can pull a mark far out, and the centre too.", "Densities of states are of both spins, and are converged to about 5%, except beside narrow peaks and in dips. Those at the Fermi level are averaged over about 0.1 eV, so beside a steep edge they take in its tail.", "The rest of the states lies in shells that aren't named, such as most elements' outer s, or in no orbital, as between the atoms. Most metals' empty p shells aren't projected on, so their neighbours' counts and shares take in part of that weight.", "The empty d shell of Ca is projected on for the shares, and not for the counts.", "The d shells of Ca and Eu are wide enough to take in part of the neighbours' states, so their weight in the filled states and at the Fermi level can be too high.", "These states are calculated without spin–orbit coupling, which would split Eu 4f.", "The remaining notes are on the crystal's structure and ground state.", "r²SCAN can make the volume of a compound of divalent Eu 5% too small.", "r²SCAN can give a metal moments that are too large, or that the real one lacks, and can choose the wrong order."], "caution": "The crystal's structure or ground state is in some doubt; see the notes after the results.", "values": {"filled_shells": {"Eu 5d": {"electrons_per_atom": 0.9, "centre_eV": -4.98, "lower_mark_eV": -6.7, "upper_mark_eV": -3.2}, "Eu 4f": {"electrons_per_atom": 6.7, "centre_eV": -0.33, "lower_mark_eV": -0.5, "upper_mark_eV": -0.1}, "Mo 4d": {"electrons_per_atom": 3.5, "centre_eV": -6.13, "lower_mark_eV": -6.9, "upper_mark_eV": -1.6}, "O 2p": {"electrons_per_atom": 4.9, "centre_eV": -4.59, "lower_mark_eV": -6.6, "upper_mark_eV": -3.3}}, "states_at_the_fermi_level_per_eV_per_atom": 0.4, "mean_states_per_eV_per_atom_in_ranges_from_the_fermi_level": {"−1.5 to 0 eV": 0.93, "−0.3 to 0 eV": 2.19, "0 to 0.3 eV": 0.43, "0 to 1.5 eV": 0.4}, "shares_at_the_fermi_level_percent": {"Eu 4f": 82, "Mo 4d": 10, "O 2p": 6, "Eu 5d": 1, "Ca 3d": 1, "the rest": 1}, "states_at_the_fermi_level_per_eV_per_atom_of_its_element": {"Ca 3d": 0.028, "Eu 5d": 0.026, "Eu 4f": 1.64, "Mo 4d": 0.39, "O 2p": 0.038}}, "structure": {"cell": {"a": 5.641, "b": 5.881, "c": 9.859, "beta": 124.76}, "sites": [["Ca", "2a", 0, 0, 0], ["Eu", "4e", 0.2652, 0.0589, 0.7487], ["Mo", "2d", 0.5, 0, 0.5], ["O", "4e", 0.1652, 0.0401, 0.2714], ["O", "4e", 0.2681, 0.6804, 0.0497], ["O", "4e", 0.3878, 0.2235, 0.0622]], "relaxed_in": "r²SCAN", "starting_structure": "a guess, made by putting other elements into another crystal's structure, and relaxing or resizing it with learned potentials"}, "ground_state": {"method": "r²SCAN", "program": "our DFT code", "energy_above_hull_meV_per_atom": 0, "magnetic_order": "ferromagnetic"}, "notes_on_the_results": {"notes": ["Within 1.5 eV of the Fermi level the density of states, per eV and atom and averaged over about 0.1 eV, is highest (3.29) at −0.30 eV. It stays above half of that from −0.53 to −0.12 eV. Unaveraged, it is under 0.002, as in a gap or a very light band, from about −2.97 to −0.72 eV.", "The remaining notes are on the crystal's structure and ground state.", "r²SCAN puts europium's filled 4f states too high, which often closes a gap, and then makes its magnetic order unreliable. In that functional the crystal's electrons nearly fill whole bands, so the real one may well be a semiconductor."]}, "run_times": {"this_property": ["Our DFT code, r²SCAN single point with density of states, 2 runs (20 atoms, 210 k-points, 1,056-point k-mesh for the density of states, spin-polarised): 3.1 to 5.0 min each on 16 vCPUs (Intel Xeon).", "Of these, the runs added for the analysis of the shells (methods run: r²SCAN) used 79 vCPU-minutes.", "Of these, the runs added for the analysis of the Fermi level (methods run: r²SCAN) used 50 vCPU-minutes.", "A calculation may also rest on runs that weren't added for it."]}}